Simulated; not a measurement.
{"material": "P6₃/mmc Hf(10-10) on P4/nbm BaAl₂Te₄(100)", "family": "metals on semiconductors and insulators", "design": {"substrate": "BaAl2Te4", "film": "Hf", "fit": 1}, "method": "One abrupt interface between two stoichiometric slabs in vacuum, at 0 K, with the film strained to the substrate. Indices are on the axes of each space group's standard setting. Each crystal was relaxed beforehand in r²SCAN+rVV10 in VASP. The learned potential PET-MAD ranked its faces and endings, and with D3 chose the arrangement, and but for magnetic metals and some other magnets set the film's thinning and inner displacements and each slab's far face, which DFT holds as they are. r²SCAN+rVV10 in our DFT code (PAW, 480 eV, dipole correction) relaxed up to 6 Å on each side of the interface, and the same atoms of each slab alone, for up to three pairs of endings. The values are those of the pair with the highest work of separation less the cost of its two cuts, which is the potential's less what the bare slabs gain in DFT. Band edges are those of the unstrained bulk crystals in HSE06, plus any spin–orbit shift from r²SCAN in VASP, lined up by the atoms' potentials in each slab's middle, and followed to the interface along any field there.", "check_against_measurements": {"summary": "The barriers were compared with published measurements on 249 pairs, whatever face was measured and with a pair's two barriers related by its measured gap, and were 0.45 eV off for electrons and 0.53 for holes (root mean square), with the largest misses on wide gaps. Their differences between two substrates under one metal beat predicting none, though for electrons only narrowly without the gaps of over 5 eV, but those between two metals on one substrate didn't: they were 0.44 eV off against 0.38, though 70% of those measured at 0.2 eV or more had the right sign. The works were compared with those of 62 pairs, mostly from liquid drops on ceramics or glass and then raised by 28% (the median by which the solid metals' calculated surface energies exceed their liquids' measured surface tensions), and were 0.76 J/m² too high on average, most of all on nitrides, SiC and diamond, and their differences were worse than predicting none (1.04 against 0.54 J/m²). The dipole is unchecked. Where two metals' barriers were calculated to differ by 0.65 eV or more, the measured difference was typically a third of that, so a ranking of metals is the calculation's, and may not hold in real contacts. The 25 electron barriers that were calculated at 0.6 eV or less, with 1.5 eV or more for holes, were 0.5 eV too low on average. About a fifth of the library was added after this comparison: most of its magnets, ordered alloys and semimetals, every crystal of over 24 atoms, and those with Pr, Nd or a noble gas. Eleven electron barriers with those metals, seven of them Cr's, were then 0.77 eV off, or 0.43 without Cr on BN, which was 2.2 eV too low. Three more were stopped unfinished.", "properties": {"electron barrier": {"bar": "missed, with an error in a change of substrate of 0.63 eV, against a bar of 0.40 and 1.31 for predicting no change", "least_change_taken_as_resolved": "0.65 eV"}, "hole barrier": {"bar": "missed, with an error in a change of substrate of 0.80 eV, against a bar of 0.40 and 1.71 for predicting no change", "least_change_taken_as_resolved": "0.8 eV"}}, "failed": {"a barrier's change between two metals on one substrate": "an error of 0.44 eV, against a bar of 0.40 and 0.38 for predicting no change", "work of separation": "an error in a change of 1.04 J/m², against a bar of 0.45 and 0.54 for predicting no change"}}, "known_limit": "Against measurements of liquid metals on crystals with a gap, this method's works of separation did worse than predicting no change. They are those of ideal, clean faces, and can be many times the measured ones, above all on diamond, SiC and nitrides.", "warnings": ["Nothing tests how far the two crystals would react in time, or whether this interface could be grown. Other faces, endings or oxygen contents can give very different values."], "caution": "Some of these results are doubtful; see the notes after them.", "substrate": {"formula": "BaAl2Te4", "space_group": "P4/nbm", "lattice_lengths_A": [8.543, 8.543, 6.718], "face": "(100)", "cells_in_the_ending": 1, "outer_planes_before_relaxing": "Te₂, BaAl₂ at 1.4 Å, Te₂ at 2.9 Å", "on_the_relaxed_bare_face": "each element's outermost atom lies at a depth of 0.0 Å for Te, 1.4 Å for Al and 1.6 Å for Ba", "hse06_gap_eV": 2.01, "r2scan_rvv10_gap_without_spin_orbit_coupling_eV": 1.94, "spin_orbit_coupling_included": true, "bare_ionisation_energy_eV": 5.72, "bare_electron_affinity_eV": 3.7}, "film": {"formula": "Hf", "space_group": "P6_3/mmc", "lattice_lengths_A": [3.183, 3.183, 5.022], "face": "(10-10)", "cells_in_the_ending": 1, "outer_planes_before_relaxing": "Hf, Hf at 0.9 Å, Hf at 2.8 Å", "note": "The lattice lengths are the unstrained crystal's, and the bare levels the strained film's.", "bare_work_function_eV": 4.06}, "fit": "7 cells of Hf(10-10) on 2 of BaAl₂Te₄(100), with [1-216] along [01-1], in 114.8 Å² and 140 atoms; the film is strained by +4.7% and −2.0% in the plane and −0.3% along its normal", "values": {"electron_barrier_eV": 0.3, "hole_barrier_eV": 1.71, "work_of_separation_J_per_m2": 1.86, "shortest_distance_across_A": 2.77, "interface_dipole_eV": 0.05}, "standard_errors": {}, "definitions": {"electron_barrier_eV": "The substrate's conduction edge less the Fermi level.", "hole_barrier_eV": "The Fermi level less the substrate's valence edge.", "work_of_separation_J_per_m2": "The energy to part the interface into two relaxed slabs, with the film still strained.", "shortest_distance_across_A": "The shortest distance between an atom of the substrate and one of the film.", "interface_dipole_eV": "How far joining raises the film's levels against the substrate's, from where a common vacuum level puts them."}, "search": ["the learned potential PET-MAD, with D3's dispersion, relaxed 32 placings, and has a work of separation of 1.87 J/m² for this one", "BaAl₂Te₄ ends, before relaxing and in one cell of its face, in Te₂, BaAl₂ at 1.4 Å, Te₂ at 2.9 Å", "Hf ends, before relaxing and in one cell of its face, in Hf, Hf at 0.9 Å, Hf at 2.8 Å"], "other_endings": [], "bonding": "shortest distance across 2.77 Å (Hf–Al, the film's atom first); contacts within 1.17 times their covalent radii and 0.7 Å of both atoms' shortest: Hf–Al 11.3 per nm² at 2.77–3.39 Å, Hf–Te 15.7 per nm² at 2.81–3.30 Å", "structure": {"cell_A": [[6.718, 8.543, 0.0], [-6.718, 8.543, 0.0], [0.0, 0.0, 48.0]], "symbols": "Te Te Ba Al Al Te Te Te Te Ba Al Al Te Te Te Te Ba Al Al Te Te Te Te Ba Al Al Te Te Te Te Ba Al Al Te Te Te Te Ba Al Al Te Te Te Te Ba Al Al Te Te Te Te Ba Al Al Te Te Te Te Ba Al Al Te Te Te Te Ba Al Al Te Te Hf Hf Hf Hf Hf Hf Hf Hf Hf Hf Hf Hf Hf Hf Hf Hf Hf Hf Hf Hf Hf Hf Hf Hf Hf Hf Hf Hf Hf Hf Hf Hf Hf Hf Hf Hf Hf Hf Hf Hf Hf Hf Hf Hf Hf Hf Hf Hf Hf Hf Hf Hf Hf Hf Hf Hf Hf Hf Hf Hf Hf Hf Hf Hf Hf Hf Hf Hf Hf Hf", "substrate_atoms": 70, "positions_from_the_learned_potential_A": [[-1.68, 14.3, 7.34], [1.68, 2.79, 7.35], [6.72, 8.54, 8.95], [-0.0, 4.27, 8.71], [3.36, 4.28, 8.73], [1.68, 5.7, 10.19], [-1.68, 11.39, 10.19], [5.03, 7.1, 11.65], [-5.02, 9.99, 11.66], [0.0, 4.27, 13.08], [0.0, 0.0, 13.08], [-3.36, 8.54, 13.08], [1.69, 7.11, 14.52], [-1.69, 9.98, 14.52], [-1.69, 14.25, 15.92], [1.69, 2.84, 15.92], [0.0, 0.0, 17.35], [0.0, 4.27, 17.35], [3.36, 4.27, 17.35], [1.69, 5.71, 18.79], [-1.69, 11.38, 18.79], [5.03, 7.11, 20.19], [-5.03, 9.98, 20.19], [0.0, 4.27, 21.62], [0.0, 0.0, 21.62], [-3.36, 8.54, 21.62], [1.74, 7.03, 23.04], [-1.64, 9.9, 23.13], [-1.68, 13.67, 24.59], [1.64, 2.67, 24.86], [5.59, 8.41, 25.42], [1.23, 2.59, 27.45], [-3.16, 12.42, 26.47], [3.06, 6.99, 27.4], [-2.55, 9.5, 27.39], [-1.68, 5.76, 7.34], [1.68, 11.33, 7.35], [-0.0, 8.54, 8.95], [-0.0, 12.82, 8.71], [-3.36, 4.28, 8.73], [1.68, 14.25, 10.19], [-1.68, 2.84, 10.19], [-1.69, 7.1, 11.65], [1.69, 9.99, 11.66], [0.0, 12.81, 13.08], [0.0, 8.54, 13.08], [3.36, 8.54, 13.08], [-5.03, 7.11, 14.52], [5.03, 9.98, 14.52], [-1.69, 5.71, 15.92], [1.69, 11.38, 15.92], [0.0, 8.54, 17.35], [0.0, 12.81, 17.35], [3.36, 12.81, 17.35], [1.69, 14.25, 18.79], [-1.69, 2.84, 18.79], [-1.69, 7.11, 20.19], [1.69, 9.98, 20.19], [0.0, 12.81, 21.62], [0.0, 8.54, 21.62], [3.36, 8.54, 21.62], [-5.09, 7.13, 23.09], [4.93, 10.22, 22.81], [-1.93, 5.89, 26.03], [1.7, 11.3, 25.53], [0.2, 8.31, 25.83], [-0.27, 12.79, 26.73], [2.88, 12.97, 27.27], [1.2, 15.23, 26.87], [-1.68, 2.66, 27.46], [-3.01, 3.94, 40.66], [-3.49, 6.99, 39.79], [2.26, 13.09, 38.04], [-4.94, 7.6, 37.09], [-3.02, 3.94, 35.28], [-3.5, 6.99, 34.34], [2.28, 13.09, 32.58], [-4.9, 7.48, 31.47], [-3.06, 3.91, 29.89], [-3.33, 6.98, 28.71], [1.79, 7.6, 40.66], [1.31, 10.65, 39.79], [0.34, 8.21, 38.04], [-0.14, 11.26, 37.09], [1.78, 7.6, 35.28], [1.29, 10.65, 34.34], [0.32, 8.23, 32.6], [-0.1, 11.3, 31.52], [1.55, 7.64, 29.84], [1.28, 10.71, 28.69], [-0.13, 2.72, 40.66], [-0.61, 5.77, 39.79], [-1.58, 3.33, 38.04], [-2.06, 6.38, 37.09], [-0.14, 2.71, 35.28], [-0.62, 5.77, 34.34], [-1.59, 3.34, 32.57], [-2.02, 6.39, 31.51], [-0.09, 2.74, 29.91], [-0.67, 5.5, 28.71], [4.67, 6.38, 40.66], [4.18, 9.43, 39.79], [3.22, 6.99, 38.04], [2.74, 10.04, 37.09], [4.66, 6.38, 35.28], [4.17, 9.43, 34.34], [3.22, 7.01, 32.4], [2.68, 10.04, 31.57], [4.81, 6.28, 29.82], [4.1, 9.14, 29.14], [-3.97, 10.04, 40.66], [2.27, 4.55, 39.79], [1.3, 2.11, 38.04], [0.82, 5.16, 37.09], [-3.98, 10.04, 35.28], [2.25, 4.55, 34.34], [1.31, 2.09, 32.57], [0.77, 5.2, 31.61], [-4.05, 10.0, 29.83], [2.29, 4.66, 29.05], [0.83, 13.7, 40.66], [-6.37, 8.21, 39.79], [-0.62, 14.31, 38.04], [5.62, 8.82, 37.09], [0.82, 13.7, 35.28], [-6.38, 8.21, 34.34], [-0.61, 14.3, 32.51], [5.63, 8.85, 31.66], [0.88, 13.63, 29.49], [-6.43, 8.32, 29.04], [-1.09, 8.82, 40.66], [-1.57, 11.87, 39.79], [-2.54, 9.43, 38.04], [-3.02, 12.48, 37.09], [-1.1, 8.82, 35.28], [-1.58, 11.87, 34.34], [-2.54, 9.43, 32.52], [-3.05, 12.46, 31.63], [-1.06, 8.85, 29.85], [-1.68, 11.85, 28.97]], "relaxed_positions_A": [[-1.68, 14.3, 7.34], [1.68, 2.79, 7.35], [6.72, 8.54, 8.95], [-0.0, 4.27, 8.71], [3.36, 4.28, 8.73], [1.68, 5.7, 10.19], [-1.68, 11.39, 10.19], [5.03, 7.1, 11.65], [-5.02, 9.99, 11.66], [0.0, 4.27, 13.08], [0.0, 0.0, 13.08], [-3.36, 8.54, 13.08], [1.69, 7.11, 14.52], [-1.69, 9.98, 14.52], [-1.69, 14.25, 15.92], [1.69, 2.84, 15.92], [0.0, 0.0, 17.35], [0.0, 4.27, 17.35], [3.36, 4.27, 17.35], [1.69, 5.71, 18.79], [-1.69, 11.38, 18.79], [5.03, 7.11, 20.19], [-5.03, 9.98, 20.19], [0.0, 4.27, 21.62], [0.0, 0.0, 21.62], [-3.36, 8.54, 21.62], [1.74, 7.05, 23.03], [-1.66, 9.91, 23.11], [-1.7, 13.71, 24.57], [1.62, 2.68, 24.85], [5.54, 8.41, 25.48], [1.23, 2.54, 27.44], [-3.15, 12.43, 26.45], [3.02, 6.99, 27.42], [-2.62, 9.47, 27.41], [-1.68, 5.76, 7.34], [1.68, 11.33, 7.35], [-0.0, 8.54, 8.95], [-0.0, 12.82, 8.71], [-3.36, 4.28, 8.73], [1.68, 14.25, 10.19], [-1.68, 2.84, 10.19], [-1.69, 7.1, 11.65], [1.69, 9.99, 11.66], [0.0, 12.81, 13.08], [0.0, 8.54, 13.08], [3.36, 8.54, 13.08], [-5.03, 7.11, 14.52], [5.03, 9.98, 14.52], [-1.69, 5.71, 15.92], [1.69, 11.38, 15.92], [0.0, 8.54, 17.35], [0.0, 12.81, 17.35], [3.36, 12.81, 17.35], [1.69, 14.25, 18.79], [-1.69, 2.84, 18.79], [-1.69, 7.11, 20.19], [1.69, 9.98, 20.19], [0.0, 12.81, 21.62], [0.0, 8.54, 21.62], [3.36, 8.54, 21.62], [-5.07, 7.13, 23.06], [4.94, 10.2, 22.81], [-1.93, 5.88, 26.04], [1.69, 11.33, 25.5], [0.17, 8.33, 25.87], [-0.28, 12.84, 26.72], [2.84, 12.97, 27.26], [1.25, 15.26, 26.86], [-1.73, 2.65, 27.46], [-3.0, 3.94, 40.63], [-3.48, 6.99, 39.77], [2.27, 13.1, 38.01], [-4.93, 7.6, 37.07], [-3.01, 3.94, 35.26], [-3.5, 6.99, 34.32], [2.3, 13.12, 32.54], [-4.89, 7.51, 31.49], [-3.05, 3.95, 29.87], [-3.29, 6.91, 28.77], [1.8, 7.6, 40.63], [1.31, 10.65, 39.77], [0.35, 8.22, 38.01], [-0.13, 11.26, 37.07], [1.78, 7.6, 35.26], [1.3, 10.65, 34.32], [0.34, 8.25, 32.57], [-0.09, 11.33, 31.49], [1.6, 7.66, 29.87], [1.23, 10.7, 28.68], [-0.12, 2.72, 40.63], [-0.61, 5.77, 39.77], [-1.57, 3.33, 38.01], [-2.05, 6.38, 37.07], [-0.14, 2.72, 35.26], [-0.62, 5.77, 34.32], [-1.58, 3.33, 32.53], [-1.99, 6.41, 31.54], [-0.1, 2.71, 29.9], [-0.65, 5.5, 28.7], [4.68, 6.38, 40.63], [4.19, 9.43, 39.77], [3.23, 6.99, 38.01], [2.75, 10.04, 37.07], [4.66, 6.38, 35.26], [4.18, 9.43, 34.32], [3.22, 7.01, 32.41], [2.67, 10.07, 31.56], [4.76, 6.27, 29.82], [4.14, 9.14, 29.18], [-3.96, 10.04, 40.63], [2.27, 4.55, 39.77], [1.31, 2.11, 38.01], [0.83, 5.16, 37.07], [-3.97, 10.04, 35.26], [2.26, 4.55, 34.32], [1.32, 2.1, 32.54], [0.8, 5.19, 31.6], [-4.07, 9.98, 29.85], [2.29, 4.64, 29.05], [0.84, 13.71, 40.63], [-6.36, 8.21, 39.77], [-0.61, 14.32, 38.01], [5.63, 8.82, 37.07], [0.82, 13.7, 35.26], [-6.37, 8.21, 34.32], [-0.6, 14.31, 32.49], [5.65, 8.8, 31.65], [0.87, 13.61, 29.44], [-6.48, 8.27, 29.05], [-1.08, 8.82, 40.63], [-1.57, 11.87, 39.77], [-2.53, 9.44, 38.01], [-3.01, 12.48, 37.07], [-1.09, 8.82, 35.26], [-1.58, 11.87, 34.32], [-2.53, 9.44, 32.5], [-3.02, 12.45, 31.62], [-1.07, 8.85, 29.86], [-1.66, 11.85, 28.93]], "largest_force_eV_per_A": 0.038}, "notes_on_the_results": {"warnings": ["The joined cell has rearranged, moving an atom of Al in BaAl₂Te₄ by 2.6 Å, and another search could end elsewhere.", "The crystals have begun to react or mix, and the values include that. These atoms have lost at least half of their shortest bonds to their own crystal, and are bonded to the other: 2 Te of BaAl₂Te₄ (from Al to Hf)."]}, "run_times": ["structure search with the learned potential PET-MAD and D3 (140 atoms): 270 s on 16 vCPUs (AMD EPYC).", "r²SCAN+rVV10 potentials and edges of a bulk crystal in our DFT code (14 atoms): 7 s on 16 vCPUs (AMD EPYC).", "HSE06 band edges of a bulk crystal in our DFT code (14 atoms): 13 s on 16 vCPUs (Intel Xeon).", "r²SCAN+rVV10 relaxation of a slab in our DFT code, 3 runs (70 to 140 atoms): 140 to 794 s each on 16 vCPUs (AMD EPYC, Intel Xeon).", "r²SCAN+rVV10 single point of a slab in our DFT code (140 atoms): 459 s on 60 vCPUs (Intel Xeon).", "r²SCAN+rVV10 single point of a slab in our DFT code, 2 runs (70 atoms): 99 to 262 s each on 16 vCPUs (AMD EPYC)."]}